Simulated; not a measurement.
{"property": "how strain changes a point defect's energies", "host": "silicon", "formula": "Si", "defect": "Ga on a site of Si", "symbol": "Ga_Si", "method": "Plane-wave PAW DFT, in a supercell of 256 sites with one k-point away from Γ, Gaussian smearing of 0.01 eV and no symmetry, at 0 K and without vibrations, dispersion or spin–orbit coupling. Each charge starts from its own lowest site, structure and spin, which a search of many sites, rebonded shapes and random moves had found in r²SCAN and HSE06, without strain and with an older build. HSE06 relaxed the atoms to 0.005 eV/Å without strain, and to 0.01 at each strain of the series. DD-r²SCAN and r²SCAN each moved the atoms again, without strain. Each method has its own lattice and elastic constants, and its cutoff's middle is 390 eV in HSE06, 450 eV in DD-r²SCAN and 450 eV in r²SCAN. DD-r²SCAN is a dielectric-dependent global hybrid on r²SCAN, whose 8.5% of exact exchange is the inverse of r²SCAN's optical permittivity. G₀W₀ gives only the slope of the host's gap, on r²SCAN's orbitals and lattice and among 6×6×6 k-points, and warned that its gap or screening isn't converged. Each relaxed cell was searched for lower electronic states. A strained one starts from the unstrained structure and magnetic order, so another form may come lower under strain. Dipoles come from the stress less the perfect supercell's, averaged over the defect's own symmetry. Charged formation energies have Kumagai and Oba's correction, with r²SCAN's static permittivity and its slope in the strain. Their dipoles take the band edge's own slope, in place of the program's estimated offset.", "known_error": "Against measurements, and as a share of their mean size, HSE06 missed the volumes of 12 dopants in Si, Ge, GaAs and diamond by 20% on average, the pressure shifts of 16 levels in Si, Ge, GaAs and InP by 19%, and the traceless dipoles of 6 defects in Si and diamond by 26%, with every clear sign right. Most of those levels' shifts are largely the band's own. No other host was checked, and so no oxide or nitride.", "definitions": "Strain and stress are positive in tension. The conventional cell's a lies along x and its b in the plane of x and y, and tensors are listed as xx, yy, zz, yz, xz and xy. The elastic dipole is minus the formation energy's slope in the strain, with the atoms' chemical potentials fixed. The relaxation volume is that energy's slope in the pressure, where 1 Å³ is 6.24 meV/GPa. It's the crystal's change of volume at a fixed number of sites. An atom's listed neighbours are only its nearest, and may leave out bonds that are over about a tenth longer. A charged defect's values depend on where its electrons go, and have the Fermi level tied to the valence band's top unless they name the conduction band. Where a strain splits either edge, dipoles and slopes take its mean, while the series takes the highest valence state and the lowest conduction one. Under biaxial strain the crystal is a film on the named plane with a free face, and under uniaxial stress a bar along the named direction with free sides, both by linear elasticity.", "notes": [], "host_crystal": {"space_group": "Fd-3m", "a_b_c_Å": {"HSE06": [5.439, 5.439, 5.439], "DD-r²SCAN": [5.438, 5.438, 5.438], "r²SCAN": [5.444, 5.444, 5.444]}, "volume_per_atom_Å3": {"HSE06": 20.11, "DD-r²SCAN": 20.1, "r²SCAN": 20.17}, "bulk_modulus_GPa": {"HSE06": 98, "DD-r²SCAN": 99, "r²SCAN": 97}, "elastic_constants_in_HSE06_GPa": {"C11": 169, "C12": 63, "C44": 81}, "band_gap_eV": {"HSE06": 1.14, "DD-r²SCAN": 1.13, "r²SCAN": 0.77}, "gap_under_pressure_meV_per_GPa": {"HSE06": -17.8, "DD-r²SCAN": -17.0, "r²SCAN": -17.7, "G₀W₀": -15.4}, "dipole_to_add_per_unit_charge_for_the_conduction_band_in_HSE06_eV": [-1.7, -1.7, -1.7, 0.0, 0.0, 0.0]}, "states": [{"charge": -1, "net_spin_μB": 0, "structure_in_HSE06": {"point_group_within_0.04_Å": "-43m", "in_words": "One Ga has 4 Si at 2.38 Å, and lies on a site of Si, which in the perfect crystal has 4 neighbours at a mean 2.35 Å.", "nearest_atoms_Å": ["Ga 0.00 0.00 0.00", "Si 1.38 1.38 1.38", "Si 1.38 -1.38 -1.38", "Si -1.38 1.38 -1.38", "Si -1.38 -1.38 1.38"]}, "Bader_charges_and_volumes_in_HSE06": "Ga +0.27 e and 18.2 Å³", "elastic_dipole_eV": {"HSE06": [2.0, 2.0, 2.0, 0.0, 0.0, 0.0], "DD-r²SCAN": [1.7, 1.7, 1.7, 0.0, 0.0, 0.0], "r²SCAN": [1.6, 1.6, 1.6, 0.0, 0.0, 0.0]}, "relaxation_volume_Å3": {"HSE06": 3.3, "DD-r²SCAN": 2.8, "r²SCAN": 2.6}, "relaxation_volume_with_the_Fermi_level_at_the_conduction_band_Å3": {"HSE06": 6.1, "DD-r²SCAN": 5.5, "r²SCAN": 5.5}, "slopes_of_the_formation_energy": {"meV_per_%_of_biaxial_strain": {"(0 0 1)": {"HSE06": -25, "DD-r²SCAN": -22, "r²SCAN": -20}}, "meV_per_%_of_strain_under_uniaxial_stress": {"[1 1 0]": {"HSE06": -12, "DD-r²SCAN": -10, "r²SCAN": -10}}}}], "agreement_of_the_methods": "Each of the defect's volumes and slopes has 3 methods. Of the 4 that aren't close to zero, they agree on every sign, and their range is a median 19% of the largest size.", "series_in_HSE06": {"hydrostatic_pressure": {"volume_change_%": [-1.5, 0.0, 1.5], "pressure_GPa": [1.52, 0.0, -1.42], "band_gap_eV": [1.109, 1.136, 1.162], "charge_-1": {"change_in_formation_energy_meV": [30, 0, -31], "mean_distance_from_Ga_to_its_4_nearest_Si_Å": [2.372, 2.384, 2.396]}}, "biaxial_strain_on_(0 0 1)": {"strain_%": [-2.0, -1.0, 0.0, 1.0, 2.0], "stress_GPa": [-3.92, -1.9, 0.0, 1.8, 3.49], "volume_change_per_unit_strain": 1.26, "band_gap_eV": [0.89, 1.015, 1.136, 0.965, 0.799], "rise_of_the_valence_top_beyond_its_mean_slope_meV": [97, 46, 0, 86, 169], "what_spin–orbit_coupling_would_add_to_that_rise_meV": [0, 0, 0, -14, -16], "charge_-1": {"change_in_formation_energy_meV": [-49, -21, 0, -112, -222], "mean_distance_from_Ga_to_its_4_nearest_Si_Å": [2.363, 2.373, 2.384, 2.394, 2.405]}}, "uniaxial_stress_along_[1 1 0]": {"strain_%": [-1.0, 0.0, 1.0], "stress_GPa": [-1.76, 0.0, 1.7], "volume_change_per_unit_strain": 0.59, "band_gap_eV": [1.027, 1.136, 1.048], "rise_of_the_valence_top_beyond_its_mean_slope_meV": [74, 0, 40], "what_spin–orbit_coupling_would_add_to_that_rise_meV": [-13, 0, -5], "charge_-1": {"change_in_formation_energy_meV": [-62, 0, -52], "mean_distance_from_Ga_to_its_4_nearest_Si_Å": [2.379, 2.384, 2.389]}}}, "run_times": ["HSE06 relaxation and search for lower states of the perfect supercell, in the DFT code (256 atoms): 30 s on one H200.", "HSE06 relaxation and search for lower states, in the DFT code (256 atoms): 40 s on one H200.", "HSE06 relaxations and searches for lower states under strain of the perfect supercell, in the DFT code, 2 runs (256 atoms): 59 to 105 s each on one H100.", "HSE06 relaxations and searches for lower states under strain of the perfect supercell, in the DFT code (256 atoms): 61 s on one H200.", "HSE06 relaxations and searches for lower states under strain, in the DFT code (256 atoms): 224 s on one H200.", "DD-r²SCAN relaxation and search for lower states of the perfect supercell, in the DFT code (256 atoms): 47 s on one H200.", "DD-r²SCAN relaxation and search for lower states, in the DFT code (256 atoms): 48 s on one H200.", "r²SCAN relaxation and search for lower states of the perfect supercell, in the DFT code (256 atoms): 158 s on 16 vCPUs (AMD EPYC).", "r²SCAN relaxation and search for lower states, in the DFT code (256 atoms): 106 s on 16 vCPUs (AMD EPYC)."]}